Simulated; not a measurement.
{"property": "how strain changes a point defect's energies", "host": "α-Al2O3", "formula": "Al2O3", "defect": "Ge on a site of Al paired with Ge on a site of Al", "symbol": "Ge_Al–Ge_Al", "method": "Plane-wave PAW DFT, in a supercell of 190 sites with one k-point away from Γ, Gaussian smearing of 0.01 eV and no symmetry, at 0 K and without vibrations, dispersion or spin–orbit coupling. Each charge starts from its own lowest site, structure and spin, which a search of many sites, rebonded shapes and random moves had found in r²SCAN and HSE06, without strain and with an older build. HSE06 relaxed the atoms to 0.005 eV/Å without strain, and to 0.01 at each strain of the series. DD-r²SCAN and r²SCAN each moved the atoms again, without strain. Each method has its own lattice and elastic constants, and its cutoff's middle is 510 eV in HSE06, 570 eV in DD-r²SCAN and 570 eV in r²SCAN. DD-r²SCAN is a dielectric-dependent global hybrid on r²SCAN, whose 32.2% of exact exchange is the inverse of r²SCAN's optical permittivity. G₀W₀ gives only the slope of the host's gap, on r²SCAN's orbitals and lattice and among 4×4×4 k-points. Each relaxed cell was searched for lower electronic states. A strained one starts from the unstrained structure and magnetic order, so another form may come lower under strain. Dipoles come from the stress less the perfect supercell's, averaged over the defect's own symmetry. Charged formation energies have Kumagai and Oba's correction, with r²SCAN's static permittivity and its slope in the strain. Their dipoles take the band edge's own slope, in place of the program's estimated offset.", "known_error": "Against measurements, and as a share of their mean size, HSE06 missed the volumes of 12 dopants in Si, Ge, GaAs and diamond by 20% on average, the pressure shifts of 16 levels in Si, Ge, GaAs and InP by 19%, and the traceless dipoles of 6 defects in Si and diamond by 26%, with every clear sign right. Most of those levels' shifts are largely the band's own. No other host was checked, and so no oxide or nitride.", "definitions": "Strain and stress are positive in tension. The conventional cell's a lies along x and its b in the plane of x and y, and tensors are listed as xx, yy, zz, yz, xz and xy. The elastic dipole is minus the formation energy's slope in the strain, with the atoms' chemical potentials fixed. The relaxation volume is that energy's slope in the pressure, where 1 Å³ is 6.24 meV/GPa. It's the crystal's change of volume at a fixed number of sites. An atom's listed neighbours are only its nearest, and may leave out bonds that are over about a tenth longer. A charged defect's values depend on where its electrons go, and have the Fermi level tied to the valence band's top unless they name the conduction band. Where a strain splits either edge, dipoles and slopes take its mean, while the series takes the highest valence state and the lowest conduction one. Under biaxial strain the crystal is a film on the named plane with a free face, and under uniaxial stress a bar along the named direction with free sides, both by linear elasticity. Slopes are for the printed orientation under each equivalent plane or direction. The series takes at each sign the one that lowers the energy most, as if the defect could turn. Each charge is oriented and turned by itself, so the difference of two charges' printed slopes needn't be a level's. The values hold only for the printed form and its copies under the host's symmetry. Any form on an unlike site or along an unlike bond wasn't strained, though it can lie close in energy and have slopes of the other sign.", "notes": ["At the charge +2: In the search this pair lay above its separated parts at every Fermi level, so it isn't bound, and would last only while they can't move.", "At the charge -2: In the search this pair lay above its separated parts at every Fermi level, so it isn't bound, and would last only while they can't move.", "By the search it can also take the charge -4, at which it wasn't strained."], "host_crystal": {"space_group": "R-3c", "a_b_c_Å": {"HSE06": [4.753, 4.753, 12.98], "DD-r²SCAN": [4.719, 4.719, 12.89], "r²SCAN": [4.759, 4.759, 12.996]}, "volume_per_atom_Å3": {"HSE06": 8.46, "DD-r²SCAN": 8.29, "r²SCAN": 8.5}, "bulk_modulus_GPa": {"HSE06": 258, "DD-r²SCAN": 277, "r²SCAN": 255}, "elastic_constants_in_HSE06_GPa": {"C11": 500, "C12": 166, "C13": 121, "C14": 21, "C24": -21, "C33": 503, "C44": 150, "C56": 21, "C66": 167}, "band_gap_eV": {"HSE06": 8.17, "DD-r²SCAN": 10.51, "r²SCAN": 7.15}, "gap_under_pressure_meV_per_GPa": {"HSE06": 51.3, "DD-r²SCAN": 50.2, "r²SCAN": 49.6, "G₀W₀": 56.8}, "dipole_to_add_per_unit_charge_for_the_conduction_band_in_HSE06_eV": [17.6, 17.6, 5.3, 0.0, 0.0, 0.0]}, "states": [{"charge": 2, "net_spin_μB": 0, "structure_in_HSE06": {"point_group_within_0.1_Å": "1", "in_words": "One Ge has 6 O at 1.83 to 1.95 Å, and lies on a site of Al, which in the perfect crystal has 6 neighbours at a mean 1.91 Å. One Ge has 6 O at 1.82 to 2.01 Å, and lies on a site of Al, which in the perfect crystal has 6 neighbours at a mean 1.91 Å.", "nearest_atoms_Å": ["Ge 0.00 -1.39 -1.10", "Ge 0.00 1.39 1.10", "O 0.74 2.84 1.92", "O -1.64 1.27 1.90", "O 0.89 0.00 1.90", "O -0.91 -2.74 -0.25", "O 1.62 -1.46 -0.25", "O -0.76 0.10 -0.25", "O 0.73 -2.62 -2.39", "O -1.46 -1.38 -2.38", "O 1.43 1.35 -0.23", "O -0.72 2.62 -0.23", "O 0.71 -0.11 -2.39"]}, "Bader_charges_and_volumes_in_HSE06": "Ge +2.59 e and 5.9 Å³; Ge +2.59 e and 5.9 Å³; the perfect host's Al +2.59 e and 3.1 Å³; the perfect host's O -1.72 e and 12.0 Å³", "elastic_dipole_eV": {"HSE06": [0.9, 1.0, 16.4, 0.0, 0.2, 0.1], "DD-r²SCAN": [0.2, 0.3, 16.2, 0.0, 0.2, 0.1], "r²SCAN": [1.4, 1.5, 17.0, 0.0, 0.2, 0.1]}, "relaxation_volume_Å3": {"HSE06": 4.0, "DD-r²SCAN": 3.4, "r²SCAN": 4.4}, "relaxation_volume_with_the_Fermi_level_at_the_conduction_band_Å3": {"HSE06": 20.5, "DD-r²SCAN": 19.5, "r²SCAN": 20.3}, "slopes_of_the_formation_energy": {"meV_per_%_of_biaxial_strain": {"(0 0 1)": {"HSE06": 60, "DD-r²SCAN": 72, "r²SCAN": 52}}, "meV_per_%_of_strain_under_uniaxial_stress": {"[1 0 0], [0 1 0]": {"HSE06": 21, "DD-r²SCAN": 26, "r²SCAN": 19}, "[1 1 0]": {"HSE06": 20, "DD-r²SCAN": 25, "r²SCAN": 18}}}}, {"charge": 0, "net_spin_μB": 0, "structure_in_HSE06": {"point_group_within_0.1_Å": "3", "in_words": "One Ge has 6 O at 1.89 to 1.90 Å, and lies on a site of Al, which in the perfect crystal has 6 neighbours at a mean 1.91 Å. One Ge has 3 O at 2.03 Å and 3 O at 2.38 Å, and lies 0.38 Å from a site of Al, which in the perfect crystal has 6 neighbours at a mean 1.91 Å. The host's other largest moves are O by 0.32 Å, O by 0.32 Å and O by 0.32 Å.", "nearest_atoms_Å": ["Ge 0.00 0.00 -1.47", "Ge 0.00 0.00 1.46", "O 1.64 0.10 -2.41", "O -0.73 -1.47 -2.41", "O -0.91 1.36 -2.41", "O 0.79 -1.32 -0.35", "O -1.54 -0.03 -0.35", "O 0.75 1.35 -0.35", "O -0.88 1.76 1.96", "O -1.09 -1.64 1.96", "O 1.97 -0.12 1.96"]}, "Bader_charges_and_volumes_in_HSE06": "Ge +2.60 e and 5.9 Å³; Ge +1.43 e and 11.1 Å³", "elastic_dipole_eV": {"HSE06": [23.3, 23.3, 16.2, 0.0, 0.0, 0.0], "DD-r²SCAN": [24.4, 24.4, 16.3, 0.0, 0.0, 0.0], "r²SCAN": [23.2, 23.2, 16.5, 0.0, 0.0, 0.0]}, "relaxation_volume_Å3": {"HSE06": 12.9, "DD-r²SCAN": 12.4, "r²SCAN": 13.1}, "slopes_of_the_formation_energy": {"meV_per_%_of_biaxial_strain": {"(0 0 1)": {"HSE06": -387, "DD-r²SCAN": -409, "r²SCAN": -386}}, "meV_per_%_of_strain_under_uniaxial_stress": {"[1 0 0], [0 1 0], [1 1 0]": {"HSE06": -136, "DD-r²SCAN": -144, "r²SCAN": -136}}}}, {"charge": -2, "net_spin_μB": 0, "structure_in_HSE06": {"point_group_within_0.1_Å": "1", "in_words": "One Ge has 6 O at 2.01 to 2.34 Å, and lies 0.30 Å from a site of Al, which in the perfect crystal has 6 neighbours at a mean 1.91 Å. One Ge has 6 O at 2.06 to 2.30 Å, and lies 0.23 Å from a site of Al, which in the perfect crystal has 6 neighbours at a mean 1.91 Å. The host's other largest moves are O by 0.39 Å, O by 0.38 Å, O by 0.37 Å and O by 0.36 Å.", "nearest_atoms_Å": ["Ge 0.02 -1.34 -1.05", "Ge -0.02 1.34 1.05", "O -0.95 0.34 -0.56", "O -1.96 1.22 1.71", "O -1.05 -3.03 -0.47", "O 1.15 -0.33 1.65", "O 0.94 3.15 1.69", "O 2.08 -1.56 -0.48", "O -1.49 -1.44 -2.74", "O -0.67 2.77 -0.61", "O 0.76 -0.04 -2.77", "O 1.57 1.29 -0.61", "O 0.85 -2.71 -2.76"]}, "Bader_charges_and_volumes_in_HSE06": "Ge +1.42 e and 11.2 Å³; Ge +1.42 e and 11.2 Å³", "elastic_dipole_eV": {"HSE06": [54.9, 51.0, 16.8, -1.6, 0.0, 0.0], "DD-r²SCAN": [58.2, 54.3, 16.3, -1.6, -0.2, 0.1], "r²SCAN": [54.4, 50.5, 16.1, -1.7, 0.1, 0.0]}, "relaxation_volume_Å3": {"HSE06": 24.9, "DD-r²SCAN": 24.4, "r²SCAN": 24.8}, "relaxation_volume_with_the_Fermi_level_at_the_conduction_band_Å3": {"HSE06": 8.5, "DD-r²SCAN": 8.3, "r²SCAN": 8.9}, "slopes_of_the_formation_energy": {"meV_per_%_of_biaxial_strain": {"(0 0 1)": {"HSE06": -979, "DD-r²SCAN": -1046, "r²SCAN": -973}}, "meV_per_%_of_strain_under_uniaxial_stress": {"[1 0 0]": {"HSE06": -371, "DD-r²SCAN": -397, "r²SCAN": -372}, "[0 1 0]": {"HSE06": -329, "DD-r²SCAN": -354, "r²SCAN": -329}, "[1 1 0]": {"HSE06": -328, "DD-r²SCAN": -356, "r²SCAN": -328}}}}], "levels": [{"transition": "(+2/0)", "notes": ["These charges' lowest forms are different centres, on unlike sites, along unlike axes or with their parts exchanged. So this level and its shifts hold only if the defect can move from one to the other."], "above_the_valence_band_eV": {"HSE06": 5.11, "DD-r²SCAN": 6.51, "r²SCAN": 4.27}, "growth_of_its_distance_from_the_valence_band_meV_per_GPa": {"HSE06": 28, "DD-r²SCAN": 28, "r²SCAN": 27}, "growth_of_its_distance_from_the_conduction_band_meV_per_GPa": {"HSE06": 24, "DD-r²SCAN": 22, "r²SCAN": 23}}, {"transition": "(0/-2)", "notes": ["These charges' lowest forms are different centres, on unlike sites, along unlike axes or with their parts exchanged. So this level and its shifts hold only if the defect can move from one to the other."], "above_the_valence_band_eV": {"HSE06": 6.1, "DD-r²SCAN": 7.51, "r²SCAN": 5.26}, "growth_of_its_distance_from_the_valence_band_meV_per_GPa": {"HSE06": 37, "DD-r²SCAN": 37, "r²SCAN": 37}, "growth_of_its_distance_from_the_conduction_band_meV_per_GPa": {"HSE06": 14, "DD-r²SCAN": 13, "r²SCAN": 13}}], "agreement_of_the_methods": "Each of the defect's volumes and slopes has 3 methods. Of the 18 that aren't close to zero, they agree on every sign, and their range is a median 7% of the largest size. They agree on the order of the charges' volumes.", "series_in_HSE06": {"hydrostatic_pressure": {"volume_change_%": [-1.5, 0.0, 1.5], "pressure_GPa": [3.99, 0.0, -3.74], "band_gap_eV": [8.369, 8.17, 7.973], "charge_+2": {"change_in_formation_energy_meV": [101, 0, -95], "the_same_at_the_conduction_band_meV": [499, 0, -489], "mean_distance_from_Ge_to_its_6_nearest_O_Å": [1.889, 1.897, 1.904]}, "charge_0": {"change_in_formation_energy_meV": [315, 0, -308], "mean_distance_from_Ge_to_its_6_nearest_O_Å": [1.887, 1.895, 1.903], "mean_distance_from_Ge_to_its_3_nearest_O_Å": [2.024, 2.033, 2.042]}, "charge_-2": {"change_in_formation_energy_meV": [603, 0, -596], "mean_distance_from_Ge_to_its_3_nearest_O_Å": [2.066, 2.077, 2.088], "mean_distance_from_Ge_to_its_6_nearest_O_Å": [2.16, 2.17, 2.18]}, "(+2/0)_between_different_centres_above_the_valence_band_eV": [5.213, 5.106, 4.999], "(0/-2)_between_different_centres_above_the_valence_band_eV": [6.239, 6.095, 5.951]}, "biaxial_strain_on_(0 0 1)": {"strain_%": [-2.0, -1.0, 0.0, 1.0, 2.0], "stress_GPa": [-13.01, -6.29, 0.0, 5.88, 11.37], "volume_change_per_unit_strain": 1.52, "band_gap_eV": [8.594, 8.408, 8.17, 7.843, 7.519], "rise_of_the_valence_top_beyond_its_mean_slope_meV": [222, 88, 0, -2, -6], "charge_+2": {"change_in_formation_energy_meV": [336, 119, 0, 58, 117], "the_same_at_the_conduction_band_meV": [1184, 595, 0, -596, -1185], "mean_distance_from_Ge_to_its_6_nearest_O_Å": [1.88, 1.889, 1.897, 1.905, 1.913]}, "charge_0": {"change_in_formation_energy_meV": [760, 386, 0, -386, -768], "mean_distance_from_Ge_to_its_6_nearest_O_Å": [1.876, 1.886, 1.895, 1.904, 1.914], "mean_distance_from_Ge_to_its_3_nearest_O_Å": [1.981, 2.011, 2.033, 2.051, 2.07]}, "charge_-2": {"change_in_formation_energy_meV": [1520, 805, 0, -966, -1914], "mean_distance_from_Ge_to_its_3_nearest_O_Å": [2.039, 2.059, 2.077, 2.094, 2.112], "mean_distance_from_Ge_to_its_6_nearest_O_Å": [2.147, 2.158, 2.17, 2.181, 2.193]}, "(+2/0)_between_different_centres_above_the_valence_band_eV": [5.318, 5.239, 5.106, 4.884, 4.664], "(0/-2)_between_different_centres_above_the_valence_band_eV": [6.475, 6.304, 6.095, 5.805, 5.522]}, "uniaxial_stress_along_[1 0 0]_unless_another_is_named": {"strain_%": [-1.0, 0.0, 1.0], "stress_GPa": [-4.3, 0.0, 4.23], "volume_change_per_unit_strain": 0.53, "band_gap_eV": [8.242, 8.17, 8.053], "rise_of_the_valence_top_beyond_its_mean_slope_meV": [40, 0, 0], "charge_+2": {"direction": ["[1 0 0]", null, "[1 1 0]"], "change_in_formation_energy_meV": [59, 0, 20], "the_same_at_the_conduction_band_meV": [203, 0, -214], "mean_distance_from_Ge_to_its_6_nearest_O_Å": [1.894, 1.897, 1.899]}, "charge_0": {"change_in_formation_energy_meV": [132, 0, -140], "mean_distance_from_Ge_to_its_6_nearest_O_Å": [1.892, 1.895, 1.898], "mean_distance_from_Ge_to_its_3_nearest_O_Å": [2.026, 2.033, 2.039]}, "charge_-2": {"direction": ["[1 1 0]", null, "[1 0 0]"], "change_in_formation_energy_meV": [241, 0, -376], "mean_distance_from_Ge_to_its_3_nearest_O_Å": [2.068, 2.077, 2.081], "mean_distance_from_Ge_to_its_6_nearest_O_Å": [2.168, 2.17, 2.177]}, "(+2/0)_between_different_centres_above_the_valence_band_eV": [5.142, 5.106, 5.026], "(0/-2)_between_different_centres_above_the_valence_band_eV": [6.15, 6.095, 5.977]}}, "run_times": ["HSE06 relaxation and search for lower states of the perfect supercell, in the DFT code (190 atoms): 35 s on one H200.", "HSE06 relaxation and search for lower states, in the DFT code, 3 runs (190 atoms): 26 to 35 s each on one H100.", "HSE06 relaxations and searches for lower states under strain of the perfect supercell, in the DFT code (190 atoms): 43 s on one H100.", "HSE06 relaxations and searches for lower states under strain of the perfect supercell, in the DFT code, 3 runs (190 atoms): 38 to 74 s each on one H200.", "HSE06 relaxations and searches for lower states under strain, in the DFT code, 3 runs (190 atoms): 148 to 174 s each on one H100.", "DD-r²SCAN relaxation and search for lower states of the perfect supercell, in the DFT code (190 atoms): 36 s on one H200.", "DD-r²SCAN relaxation and search for lower states, in the DFT code, 3 runs (190 atoms): 37 to 44 s each on one H100.", "r²SCAN relaxation and search for lower states of the perfect supercell, in the DFT code (190 atoms): 118 s on 8 vCPUs (AMD EPYC).", "r²SCAN relaxation and search for lower states, in the DFT code, 3 runs (190 atoms): 132 to 177 s each on 8 vCPUs (AMD EPYC 9755)."]}